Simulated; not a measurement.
{"property": "nucleation of a metal on a surface: a small cluster, flat against heaped", "metal": "Ti", "atoms": 4, "substrate": "monolayer WSe₂", "series": ["Ti clusters on monolayer WSe₂, by the number of atoms", "Clusters of 4 atoms on monolayer WSe₂, by the metal", "Clusters of 4 Ti atoms, by the substrate"], "slab": "It's one free-standing layer. Its cell has 48 atoms.", "method": "Plane-wave PAW DFT, with a dipole correction, a 2×2 k-mesh and 0.03 eV of Gaussian smearing, from which the energies are extrapolated to none. r²SCAN+rVV10 (cutoff 450 eV) chose the structures. PBEsol (420 eV) and rev-vdW-DF2 (420 eV) relaxed those again wherever they give a value, with no wider search. Each of these has its own lattice constant. HSE06+D3(BJ) (420 eV) gives single points on r²SCAN+rVV10's structures. In the DFT code each final energy had a search for lower electronic states with collinear spins, which doesn't try every magnetic order. There is no spin–orbit, zero-point or thermal term, and no vibrations were calculated. The free atom is in each method's lowest state, which needn't be the real atom's.", "search": "The learned potentials PET-MAD-S v1.6.0 and PET-OMat-S v1.0.0 (with D3) and a third one relaxed 450 random, grown and altered starts, and any that split or came within 4.3 Å of its periodic image was dropped. r²SCAN+rVV10 at 450 eV on a 1×1 k-mesh shifted off Γ began to relax 17 of their low structures, and went on with 4, of which 3 had the full settings. A potential also chose some of the relaxations' steps, but every structure here ends on DFT's own forces (at most 0.06 eV/Å, or 0.08 in the other relaxed methods).", "definitions": "A cluster is heaped if an atom sits on top of others, or stands over 1.2 Å above one and clearly further from the slab, so an upright one counts. Any other is called flat, and can be tilted, puckered or even three-dimensional. Either may be a saddle. One under which a bond of the slab has parted counts apart, as reacted. Reactions, alloying and defects weren't searched for. But for their difference, the energies are of the lower of flat and heaped, and a positive binding is a gain.", "known_errors": "This method missed our own marks against measurements. In r²SCAN+rVV10, dimers' binding on metals had a median error of 47% (0.09 eV; always guessing the measured median gives 34%), too strong in 6 of 14, with the right sign in 10 of 11 changes over 0.1 eV. Lone atoms' binding, nearly all on metals, had a median error of 26% (0.53 eV; always guessing the measured median gives 15%), too strong in 21 of 26, with the right sign in 48 of 62 changes over 0.1 eV. Whether the flat cluster of six is the lower gave the observed wetting in 50 of 59 pairs, and wrongly said 'wets' in 9 and 'does not wet' in 0, while guessing that metals alone are wetted gets 50. No nitride, silica or passivated face was among these. A search of twice the effort from another seed, on 25 random pairs of this sort, ended over 0.1 eV lower for 8 of 129 structures and as much higher for 1 (by at most 1.2 eV, or 11% of that one's binding against free atoms). It found 6 forms that the first hadn't, and missed 3. With a denser mesh (and a metal one layer thicker) or a wider sheet, the binding per atom of 12 clusters of four against free atoms moved by at most 0.09 eV (2%). Heaped less flat moved by at most 0.11 eV (10% of its mean size), but for one case whose new search missed the lowest heap, by 2.0 eV.", "doubts": ["Some of these results are doubtful; see the notes after them."], "energies_eV": {"heaped less flat, for the whole cluster (positive if flat is lower)": {"r²SCAN+rVV10": -0.53, "PBEsol": -0.47, "rev-vdW-DF2": -0.68, "HSE06+D3(BJ)": -0.27}, "binding per atom, against lone adatoms": {"r²SCAN+rVV10": 1.21, "HSE06+D3(BJ)": 1.03}, "binding of the last atom, against a lone adatom": {"r²SCAN+rVV10": 1.51}, "energy per atom over the bulk metal": {"r²SCAN+rVV10": 2.12, "PBEsol": 2.13, "rev-vdW-DF2": 2.07}, "binding per atom, against free atoms": {"r²SCAN+rVV10": 2.75, "PBEsol": 3.69, "rev-vdW-DF2": 3.31, "HSE06+D3(BJ)": 2.57}, "binding against two clusters, of 2 and 2 atoms": {"r²SCAN+rVV10": 3.04, "PBEsol": 3.46, "rev-vdW-DF2": 3.54, "HSE06+D3(BJ)": 2.34}}, "agreement_on_the_sign": {"heaped less flat, for the whole cluster (positive if flat is lower)": "all 4 methods agree", "binding per atom, against lone adatoms": "all 4 methods agree"}, "structures_in_r²SCAN+rVV10": {"surface_cell_ang": [[13.2, 0.0], [6.6, 11.43]], "flat": {"shape": "planar", "raised_atoms": 0, "distances_between_neighbours_ang": [2.67, 2.72, 2.72, 3.08, 3.08], "each_atom's_nearest_in_the_slab_ang": ["Se 2.44, Se 2.61, Se 2.61", "Se 2.38, Se 2.44, Se 2.71", "Se 2.40, Se 2.40", "Se 2.38, Se 2.44, Se 2.71"], "heights_over_the_clean_slab's_highest_atom_but_H_ang": [1.67, 1.63], "largest_move_of_a_slab_atom_but_H_ang": 0.27, "bader_charge_e": 2.98, "atoms'_Hirshfeld_moments_muB": [2.2, 0.0, 0.9, 0.0], "moment_of_the_cell_muB": 4.0, "highest_filled_and_lowest_empty_level_on_the_mesh_from_the_vacuum_eV": [-3.6, -3.23], "binding_within_the_cluster_lifted_off_and_frozen_eV": 5.22, "binding_of_that_frozen_cluster_to_the_slab_eV": 5.25, "distance_to_its_periodic_image_ang": 9.1, "atoms_from_its_middle_ang": ["Ti 2.31 -1.34 0.04", "Ti -0.75 -1.11 -0.03", "Ti -2.14 1.24 0.01", "Ti 0.58 1.21 -0.03"], "nearest_slab_atoms_ang": ["Se 0.83 -0.48 -1.69", "Se -0.82 2.60 -1.46", "Se -2.66 -0.59 -1.46", "Se 2.47 -3.36 -1.59", "Se 4.14 -0.46 -1.59", "Se -0.84 -3.30 -1.62", "Se 2.44 2.38 -1.62", "Se -4.10 2.37 -1.60", "W -2.39 1.38 -3.26", "W -0.90 -1.37 -3.32", "W 0.74 1.46 -3.32", "W 2.52 -1.45 -3.32"]}, "heaped": {"shape": "three-dimensional", "raised_atoms": 1, "distances_between_neighbours_ang": [2.57, 2.59, 2.71, 2.72, 2.73, 2.74], "each_atom's_nearest_in_the_slab_ang": ["Se 2.43, Se 2.43, Se 2.75", "Se 4.12", "Se 2.43, Se 2.44, Se 2.74", "Se 2.41, Se 2.42, Se 2.73"], "heights_over_the_clean_slab's_highest_atom_but_H_ang": [1.65, 3.74, 1.66, 1.63], "largest_move_of_a_slab_atom_but_H_ang": 0.21, "bader_charge_e": 2.21, "atoms'_Hirshfeld_moments_muB": [0.7, -0.4, 0.2], "moment_of_the_cell_muB": 2.0, "highest_filled_and_lowest_empty_level_on_the_mesh_from_the_vacuum_eV": [-3.56, -3.16], "binding_within_the_cluster_lifted_off_and_frozen_eV": 6.55, "binding_of_that_frozen_cluster_to_the_slab_eV": 4.45, "distance_to_its_periodic_image_ang": 10.5, "atoms_from_its_middle_ang": ["Ti 1.36 0.75 -0.52", "Ti 0.01 0.09 1.57", "Ti -1.37 0.76 -0.51", "Ti 0.00 -1.60 -0.54"], "nearest_slab_atoms_ang": ["Se 1.80 -1.08 -2.06", "Se -1.81 -1.08 -2.06", "Se 0.00 2.04 -2.06", "Se 0.00 -3.82 -2.15", "Se -3.28 1.86 -2.15", "Se 3.28 1.86 -2.14", "W -0.01 -1.86 -3.81", "W 1.59 0.88 -3.81", "W -1.58 0.87 -3.81"]}}, "states_in_HSE06+D3(BJ)": {"flat": {"moment_of_the_cell_muB": 4.0, "highest_filled_and_lowest_empty_level_on_the_mesh_from_the_vacuum_eV": [-3.54, -3.03]}, "heaped": {"moment_of_the_cell_muB": 2.0, "highest_filled_and_lowest_empty_level_on_the_mesh_from_the_vacuum_eV": [-3.59, -2.89]}, "clean slab": {"band_edges_from_the_vacuum_on_a_3x3_mesh_through_Gamma_eV": [-5.48, -3.44]}, "D3's_part_of_heaped_less_flat_which_can_jump_with_coordination_eV": 0.34}, "lone_adatom": {"in_r²SCAN+rVV10": {"each_atom's_nearest_in_the_slab_ang": ["Se 2.54, Se 2.57, Se 2.58"], "heights_over_the_clean_slab's_highest_atom_but_H_ang": [1.68], "largest_move_of_a_slab_atom_but_H_ang": 0.13, "bader_charge_e": 0.81, "atoms'_Hirshfeld_moments_muB": [2.6], "moment_of_the_cell_muB": 4.0, "highest_filled_and_lowest_empty_level_on_the_mesh_from_the_vacuum_eV": [-3.73, -3.32]}}, "free_atom's_unpaired_electrons": {"r²SCAN+rVV10": 4.0, "PBEsol": 4.0, "rev-vdW-DF2": 3.5, "HSE06+D3(BJ)": 2.0}, "bulk_metal_cohesive_energy_eV": {"r²SCAN+rVV10": 4.87, "PBEsol": 5.82, "rev-vdW-DF2": 5.38}, "clean_slab_in_r²SCAN+rVV10": {"band_edges_from_the_vacuum_on_a_3x3_mesh_through_Gamma_eV": [-5.35, -3.64]}, "other_runs": "Those of the lone adatom, the clean slab and the other references are in this pair's record of two atoms, and each smaller cluster's in its own.", "notes_on_the_results": {"doubts": ["With 3 Ti a reacted structure lies lower in r²SCAN+rVV10, so the intact ones that the energies use are only metastable."]}, "run_times": ["relaxations with a learned potential, and not DFT, 5 runs (52 atoms): 1 to 11 s each on one shared H100.", "search for a cluster's structures on the learned potential PET-MAD-S v1.6.0 (52 atoms): 178 s on 8 vCPUs (Intel Xeon).", "search for a cluster's structures on the learned potential PET-OMat-S v1.0.0 (52 atoms): 205 s on 8 vCPUs (AMD EPYC).", "r²SCAN+rVV10 points of a first look at a cluster, in the DFT code, 12 runs (52 atoms): 178 to 432 s each on 8 vCPUs (AMD EPYC).", "r²SCAN+rVV10 points of a first look at a cluster (first steps chosen on PET-MAD-S v1.6.0, corrected to them), in the DFT code, 2 runs (52 atoms): 305 to 393 s each on 8 vCPUs (AMD EPYC).", "r²SCAN+rVV10 points of a first look at a cluster (first steps chosen on PET-OMat-S v1.0.0, corrected to them), in the DFT code, 3 runs (52 atoms): 248 to 530 s each on 8 vCPUs (AMD EPYC).", "r²SCAN+rVV10 points that relax a cluster (first steps chosen on PET-OMat-S v1.0.0, corrected to them), in the DFT code (52 atoms): 300 s on 8 vCPUs (AMD EPYC).", "r²SCAN+rVV10 points that relax a cluster, in the DFT code, 2 runs (52 atoms): 242 to 478 s each on 8 vCPUs (AMD EPYC).", "r²SCAN+rVV10 points that relax a cluster (first steps chosen on PET-MAD-S v1.6.0, corrected to them), in the DFT code (52 atoms): 443 s on 8 vCPUs (AMD EPYC).", "r²SCAN+rVV10 points that relax a cluster, with the search for lower states (first steps chosen on PET-OMat-S v1.0.0, corrected to them), in the DFT code (52 atoms): 745 s on 16 vCPUs (AMD EPYC).", "r²SCAN+rVV10 points that relax a cluster, with the search for lower states (first steps chosen on PET-MAD-S v1.6.0, corrected to them), in the DFT code (52 atoms): 939 s on 16 vCPUs (AMD EPYC).", "r²SCAN+rVV10 points that relax a cluster, with the search for lower states, in the DFT code (52 atoms): 730 s on 16 vCPUs (AMD EPYC).", "PBEsol points that relax a cluster, with the search for lower states (first steps chosen on PET-OMat-S v1.0.0, corrected to them), in the DFT code (52 atoms): 241 s on 16 vCPUs (AMD EPYC).", "rev-vdW-DF2 points that relax a cluster, with the search for lower states (first steps chosen on PET-OMat-S v1.0.0, corrected to them), in the DFT code (52 atoms): 296 s on 16 vCPUs (AMD EPYC).", "HSE06+D3(BJ) single point of a cluster on its slab, with the search for lower states, in the DFT code, 2 runs (52 atoms): 114 to 162 s each on one H200.", "r²SCAN+rVV10 single points of a cluster lifted off its slab, with the search for lower states, in the DFT code, 2 runs (4 atoms): 516 to 737 s each on 8 vCPUs (AMD EPYC).", "PBEsol points that relax a cluster, with the search for lower states (first steps chosen on PET-MAD-S v1.6.0, corrected to them), in the DFT code (52 atoms): 253 s on 16 vCPUs (AMD EPYC).", "rev-vdW-DF2 points that relax a cluster, with the search for lower states (first steps chosen on PET-MAD-S v1.6.0, corrected to them), in the DFT code (52 atoms): 261 s on 16 vCPUs (AMD EPYC)."]}